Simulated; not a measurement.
{"material": "amorphous Si₆₅Al₂₇Y₈ oxide", "family": "silicate, aluminate and oxynitride glasses", "design": {"Al": 27, "Mg": 0, "Sr": 0, "La": 0, "Y": 8, "Sc": 0, "Ta": 0, "Ti": 0, "nitrogen": 0}, "nominal_atomic_percent": {"Si": 23.01, "Al": 9.56, "Y": 2.83, "O": 64.6}, "method": "One small cell of this glass, which a learned potential quenched from the melt. r²SCAN in the DFT code relaxed the atoms without spin, in a cell whose volume the potential had set, and HSE06 was run on the result. A gap lies between a cell's highest filled and lowest empty levels at Γ, so tail and defect states count. The formation energy is from the elements' crystals and O₂ and N₂ molecules, with no correction. The quench is many orders of magnitude faster than any real melt's, and the glass has no hydrogen or pores, so a deposited film may be denser or lighter. This composition may crystallise or unmix when it is really melted.", "check_against_measurements": "None of these values has been checked against measurements.", "atoms_in_the_cell": {"Al": 7, "O": 51, "Si": 18, "Y": 3}, "shows_crystalline_order": false, "formation_energy_ev_per_atom": -3.034, "r2scan_gap_ev": 4.807, "hse06_gap_ev": 5.914, "relaxation": {"converged": true, "steps": 7, "energy_change_ev": -0.124, "largest_force_left_ev_per_angstrom": 0.061}, "structure_from_the_learned_potential": {"cubic_cell_side_angstrom": 10.44, "positions_angstrom": {"Al": [[5.729, 6.662, 0.657], [2.859, 9.023, 7.962], [10.089, 6.356, 9.818], [3.544, 10.019, 0.5], [8.635, 1.497, 10.079], [3.268, 3.074, 7.918], [2.607, 2.218, 10.281]], "O": [[4.945, 0.427, 0.023], [5.793, 8.259, 3.105], [6.754, 5.651, 1.691], [8.994, 7.675, 10.284], [2.664, 5.588, 5.483], [8.379, 3.873, 2.581], [3.019, 8.814, 9.744], [6.851, 4.463, 8.475], [5.854, 1.138, 8.004], [8.324, 10.16, 10.371], [2.569, 3.636, 0.801], [2.145, 0.653, 0.367], [0.875, 7.409, 9.179], [3.061, 7.305, 7.56], [3.647, 9.486, 2.123], [9.974, 10.026, 5.335], [9.313, 6.259, 2.212], [7.068, 0.256, 3.379], [0.455, 8.468, 1.592], [8.283, 8.644, 2.203], [5.139, 6.114, 9.509], [5.589, 0.53, 5.442], [4.206, 2.61, 9.41], [7.105, 6.942, 7.789], [8.061, 1.303, 5.684], [2.156, 5.378, 2.818], [7.778, 8.594, 4.771], [1.455, 10.099, 7.866], [6.414, 2.739, 4.213], [4.645, 5.154, 3.803], [9.833, 1.934, 3.945], [4.054, 9.881, 7.145], [2.898, 4.784, 8.019], [4.172, 7.015, 1.365], [0.43, 3.608, 2.325], [0.913, 5.516, 0.432], [6.927, 2.137, 10.171], [9.331, 1.774, 1.251], [3.836, 2.115, 6.634], [8.71, 5.002, 0.03], [0.172, 1.724, 6.568], [9.259, 5.548, 8.207], [10.105, 0.787, 9.121], [5.016, 5.632, 6.852], [8.02, 5.509, 5.745], [9.386, 7.689, 6.61], [10.132, 7.816, 4.058], [9.044, 2.897, 8.938], [6.452, 8.186, 0.335], [3.376, 7.46, 3.837], [1.792, 2.292, 8.604]], "Si": [[3.217, 5.831, 3.953], [0.74, 1.136, 7.982], [8.444, 6.42, 6.976], [8.289, 5.182, 1.608], [4.793, 0.802, 6.805], [3.372, 5.88, 6.886], [4.21, 8.102, 2.631], [9.637, 1.179, 5.375], [5.575, 1.576, 9.555], [1.513, 4.526, 1.614], [8.38, 4.287, 8.973], [7.118, 9.1, 3.393], [5.992, 5.819, 8.152], [6.772, 1.272, 4.667], [7.927, 8.727, 0.404], [9.346, 8.562, 5.254], [9.81, 7.78, 2.495], [9.586, 2.679, 2.511]], "Y": [[0.524, 9.404, 10.082], [2.772, 6.553, 9.858], [6.631, 4.762, 4.216]]}}, "structure_relaxed_by_dft": {"cubic_cell_side_angstrom": 10.44, "positions_angstrom": {"Al": [[5.727, 6.69, 0.673], [2.854, 9.028, 7.98], [10.087, 6.368, 9.836], [3.561, 10.025, 0.489], [8.632, 1.513, 10.066], [3.242, 3.052, 7.891], [2.593, 2.214, 10.276]], "O": [[4.957, 0.386, 10.382], [5.795, 8.256, 3.105], [6.754, 5.67, 1.699], [9.007, 7.696, 10.271], [2.687, 5.606, 5.464], [8.344, 3.863, 2.574], [2.992, 8.788, 9.77], [6.856, 4.5, 8.463], [5.866, 1.2, 7.964], [8.331, 10.179, 0.009], [2.535, 3.627, 0.806], [2.153, 0.641, 0.347], [0.879, 7.4, 9.178], [3.058, 7.301, 7.576], [3.675, 9.522, 2.122], [10.017, 9.993, 5.269], [9.324, 6.231, 2.198], [7.08, 0.243, 3.38], [0.483, 8.415, 1.607], [8.295, 8.614, 2.206], [5.145, 6.144, 9.516], [5.558, 0.48, 5.424], [4.178, 2.593, 9.389], [7.111, 6.982, 7.801], [8.06, 1.19, 5.71], [2.187, 5.408, 2.8], [7.792, 8.57, 4.771], [1.443, 10.093, 7.902], [6.453, 2.704, 4.286], [4.671, 5.199, 3.802], [9.772, 1.912, 3.934], [4.062, 9.902, 7.207], [2.881, 4.776, 7.988], [4.17, 7.035, 1.381], [0.419, 3.646, 2.384], [0.916, 5.531, 0.445], [6.921, 2.136, 10.161], [9.365, 1.836, 1.22], [3.826, 2.117, 6.603], [8.708, 5.006, 0.032], [0.158, 1.683, 6.546], [9.258, 5.574, 8.22], [10.067, 0.759, 9.098], [5.016, 5.654, 6.87], [8.006, 5.534, 5.763], [9.396, 7.711, 6.627], [10.134, 7.739, 4.068], [9.053, 2.922, 8.924], [6.457, 8.206, 0.342], [3.366, 7.496, 3.843], [1.767, 2.278, 8.592]], "Si": [[3.244, 5.867, 3.941], [0.716, 1.12, 7.972], [8.437, 6.447, 6.982], [8.276, 5.169, 1.602], [4.787, 0.811, 6.8], [3.373, 5.883, 6.883], [4.209, 8.138, 2.633], [9.628, 1.131, 5.358], [5.577, 1.574, 9.521], [1.498, 4.536, 1.63], [8.377, 4.308, 8.965], [7.13, 9.084, 3.393], [5.995, 5.859, 8.158], [6.774, 1.219, 4.69], [7.935, 8.733, 0.424], [9.36, 8.534, 5.236], [9.827, 7.746, 2.495], [9.578, 2.689, 2.517]], "Y": [[0.529, 9.419, 10.102], [2.754, 6.555, 9.85], [6.646, 4.729, 4.217]]}}, "run_times": ["a learned potential's quench at 7 K/ps in LAMMPS, 4 melts to a run, 4 runs (401 atoms): 4,812 to 4,901 s each on 4 vCPUs (AMD EPYC).", "a learned potential's quench of 6 small cells in LAMMPS (79 atoms): 186 s on 4 vCPUs (AMD EPYC).", "r²SCAN relaxation, 6 runs (79 to 82 atoms): 25 to 59 s each on 16 vCPUs (AMD EPYC, Intel Xeon).", "r²SCAN single point, 6 runs (79 to 82 atoms): 7 to 17 s each on 16 vCPUs (AMD EPYC, Intel Xeon).", "HSE06 single point, 6 runs (79 to 82 atoms): 21 to 32 s each on 16 vCPUs (AMD EPYC, Intel Xeon)."]}